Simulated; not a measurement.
{"material": "amorphous Si₇₇Al₂₃ oxynitride with 14% N", "family": "silicate, aluminate and oxynitride glasses", "design": {"Al": 23, "Mg": 0, "Sr": 0, "La": 0, "Y": 0, "Sc": 0, "Ta": 0, "Ti": 0, "nitrogen": 14}, "nominal_atomic_percent": {"Si": 27.88, "Al": 8.33, "O": 54.86, "N": 8.93}, "method": "One small cell of this glass, which a learned potential quenched from the melt. r²SCAN in the DFT code relaxed the atoms without spin, in a cell whose volume the potential had set, and HSE06 was run on the result. A gap lies between a cell's highest filled and lowest empty levels at Γ, so tail and defect states count. The formation energy is from the elements' crystals and O₂ and N₂ molecules, with no correction. The quench is many orders of magnitude faster than any real melt's, and the glass has no hydrogen or pores, so a deposited film may be denser or lighter. This composition may crystallise, unmix or lose nitrogen when it is really melted.", "check_against_measurements": "None of these values has been checked against measurements.", "atoms_in_the_cell": {"Al": 7, "N": 7, "O": 44, "Si": 22}, "shows_crystalline_order": false, "formation_energy_ev_per_atom": -2.621, "r2scan_gap_ev": 3.576, "hse06_gap_ev": 4.539, "relaxation": {"converged": true, "steps": 5, "energy_change_ev": -0.105, "largest_force_left_ev_per_angstrom": 0.028}, "structure_from_the_learned_potential": {"cubic_cell_side_angstrom": 10.284, "positions_angstrom": {"Al": [[5.466, 4.133, 7.651], [5.486, 3.048, 2.822], [0.475, 4.271, 3.063], [4.589, 5.38, 4.898], [8.692, 2.653, 2.112], [8.566, 9.963, 3.056], [6.383, 3.834, 0.313]], "N": [[3.047, 5.666, 0.696], [2.94, 6.302, 8.639], [8.171, 0.869, 4.497], [9.382, 9.242, 9.792], [3.791, 0.537, 10.056], [9.482, 8.385, 3.627], [6.579, 9.946, 0.062]], "O": [[3.208, 5.812, 5.843], [7.548, 0.408, 7.192], [6.023, 5.236, 6.246], [5.129, 7.353, 10.276], [5.402, 4.913, 9.36], [3.682, 8.812, 5.441], [5.956, 2.233, 10.118], [4.96, 3.854, 4.199], [9.095, 2.366, 6.606], [7.536, 8.622, 5.585], [9.752, 7.079, 8.235], [7.505, 6.316, 4.324], [7.692, 3.688, 4.873], [8.011, 4.307, 10.016], [4.517, 6.79, 3.863], [9.74, 2.822, 3.699], [4.668, 3.854, 1.484], [1.934, 7.802, 3.731], [0.324, 7.294, 5.806], [8.797, 6.661, 0.394], [1.306, 7.828, 0.11], [1.074, 0.493, 0.163], [7.249, 7.825, 8.833], [8.651, 0.859, 1.557], [7.138, 8.88, 3.026], [3.537, 0.968, 4.459], [0.518, 5.28, 9.977], [8.5, 1.528, 9.243], [3.727, 3.979, 7.481], [2.515, 1.032, 2.14], [6.737, 2.96, 7.671], [3.603, 0.572, 7.137], [2.457, 2.906, 0.331], [3.956, 9.162, 2.855], [2.115, 3.977, 2.652], [4.814, 9.023, 8.42], [5.092, 1.208, 2.171], [1.972, 9.427, 8.556], [5.693, 0.26, 5.469], [9.657, 4.103, 1.613], [8.753, 5.453, 6.503], [7.058, 3.251, 2.038], [0.168, 5.809, 3.699], [1.056, 5.14, 7.167]], "Si": [[5.949, 8.541, 9.493], [8.772, 7.679, 9.381], [1.794, 6.308, 9.977], [3.513, 10.008, 8.528], [0.431, 7.344, 4.158], [3.523, 8.03, 3.995], [9.284, 5.095, 0.3], [2.72, 5.265, 7.259], [8.716, 2.408, 5.004], [7.256, 10.229, 5.659], [7.517, 5.181, 5.502], [3.765, 0.459, 2.945], [7.939, 1.898, 7.734], [7.872, 7.904, 4.12], [4.248, 6.071, 9.787], [4.126, 0.066, 5.695], [5.378, 0.887, 0.411], [2.431, 1.296, 0.543], [10.141, 6.22, 6.902], [0.859, 9.295, 9.776], [8.279, 0.242, 10.236], [3.034, 4.101, 1.34]]}}, "structure_relaxed_by_dft": {"cubic_cell_side_angstrom": 10.284, "positions_angstrom": {"Al": [[5.451, 4.132, 7.627], [5.467, 3.048, 2.833], [0.485, 4.28, 3.077], [4.555, 5.361, 4.88], [8.677, 2.667, 2.141], [8.564, 9.963, 3.062], [6.349, 3.85, 0.318]], "N": [[3.03, 5.675, 0.693], [2.928, 6.324, 8.621], [8.175, 0.88, 4.5], [9.393, 9.255, 9.785], [3.801, 0.532, 10.049], [9.484, 8.381, 3.603], [6.583, 9.953, 0.054]], "O": [[3.16, 5.823, 5.799], [7.563, 0.421, 7.193], [6.008, 5.235, 6.221], [5.123, 7.352, 10.277], [5.378, 4.915, 9.353], [3.703, 8.786, 5.418], [5.96, 2.236, 10.13], [4.909, 3.807, 4.218], [9.102, 2.388, 6.608], [7.575, 8.624, 5.586], [9.768, 7.077, 8.251], [7.513, 6.332, 4.326], [7.725, 3.714, 4.868], [7.986, 4.334, 10.047], [4.522, 6.752, 3.822], [9.75, 2.813, 3.699], [4.672, 3.868, 1.483], [1.942, 7.768, 3.733], [0.303, 7.302, 5.806], [8.821, 6.675, 0.413], [1.269, 7.817, 0.112], [1.094, 0.484, 0.169], [7.267, 7.826, 8.858], [8.657, 0.871, 1.548], [7.128, 8.908, 3.052], [3.556, 0.954, 4.464], [0.512, 5.254, 9.975], [8.507, 1.545, 9.241], [3.717, 4.015, 7.464], [2.509, 1.03, 2.149], [6.737, 2.963, 7.665], [3.614, 0.549, 7.132], [2.48, 2.898, 0.335], [3.945, 9.144, 2.848], [2.121, 3.984, 2.657], [4.843, 9.017, 8.414], [5.076, 1.209, 2.158], [2.002, 9.401, 8.565], [5.709, 0.235, 5.475], [9.65, 4.108, 1.624], [8.738, 5.465, 6.527], [7.042, 3.248, 2.054], [0.164, 5.802, 3.724], [1.046, 5.15, 7.177]], "Si": [[5.957, 8.528, 9.502], [8.79, 7.674, 9.394], [1.775, 6.306, 9.955], [3.533, 9.99, 8.523], [0.437, 7.346, 4.163], [3.53, 7.994, 3.98], [9.281, 5.104, 0.313], [2.707, 5.292, 7.233], [8.722, 2.414, 5.009], [7.27, 10.214, 5.672], [7.518, 5.201, 5.504], [3.757, 0.439, 2.954], [7.951, 1.909, 7.722], [7.878, 7.916, 4.112], [4.227, 6.073, 9.778], [4.139, 0.033, 5.69], [5.377, 0.892, 0.413], [2.448, 1.295, 0.554], [10.133, 6.225, 6.901], [0.877, 9.29, 9.772], [8.283, 0.252, 10.225], [3.032, 4.114, 1.341]]}}, "run_times": ["a learned potential's quench at 7 K/ps in LAMMPS, 4 melts to a run, 4 runs (398 to 403 atoms): 3,475 to 3,708 s each on 4 vCPUs (AMD EPYC).", "a learned potential's quench of 6 small cells in LAMMPS (80 atoms): 283 s on 4 vCPUs (AMD EPYC).", "r²SCAN relaxation, 6 runs (80 atoms): 30 to 37 s each on 16 vCPUs (AMD EPYC, Intel Xeon).", "r²SCAN single point, 6 runs (80 atoms): 8 to 15 s each on 16 vCPUs (AMD EPYC, Intel Xeon).", "HSE06 single point, 6 runs (80 atoms): 18 to 23 s each on 16 vCPUs (AMD EPYC, Intel Xeon)."]}